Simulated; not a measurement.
{"formula": "Fr3K2H5", "space_group": "C2/m", "property": "band gap", "method": {"name": "HSE06, without phonons or spin–orbit coupling, but for the values that name the coupling", "program": "dft", "known_error": "In our tests on 150 semiconductors to which it gave 1 to 4 eV, HSE06 missed the measured gap by 0.3 eV on average, and was up to about 1 eV too narrow in ionic ones."}, "notes": ["The change that spin–orbit coupling makes to the gap is from HSE06 made self-consistent with it.", "Coordinates of k are in the reciprocal axes of the conventional cell.", "The remaining notes are on the crystal's structure and ground state.", "Nearly all the compounds of Fr from which the hull is built are copies of like elements' compounds, so a missing competing phase is likelier than usual."], "values": {"band_gap_eV": 3.07, "gap_type": "direct", "valence_top_at": "zone-boundary point k = (1, 0, −0.5)", "conduction_bottom_at": "zone-boundary point k = (1, 0, −0.5)", "least_direct_gap_eV": 3.07, "band_gap_with_spin_orbit_eV": 3.03, "least_direct_gap_with_spin_orbit_eV": 3.03}, "structure": {"cell": {"a": 14.224, "b": 4.32, "c": 10.677, "beta": 119.88}, "sites": [["Fr", "2a", 0, 0, 0], ["Fr", "4i", 0.2053, 0, 0.7951], ["K", "4i", 0.3971, 0, 0.5928], ["H", "2c", 0, 0, 0.5], ["H", "4i", 0.1957, 0, 0.3295], ["H", "4i", 0.4137, 0, 0.1274]], "relaxed_in": "r²SCAN+rVV10", "starting_structure": "a guess, made by putting other elements into another crystal's structure, with its cell estimated from like compounds, by learned potentials and a fit to DFT's volumes"}, "ground_state": {"method": "r²SCAN+rVV10", "program": "dft", "energy_above_hull_meV_per_atom": 24, "band_gap_eV": 2.48, "band_gap_with_spin_orbit_eV": 2.45, "magnetic_order": "none"}, "run_times": {"this_property": ["HSE06 single point with band energies, 2 runs (10 atoms): 11 s (36 k-points, bands at 4 k-points) and 12 s (24 k-points, bands at 2 k-points) on 16 vCPUs.", "HSE06+SOC single point with band energies (10 atoms, 24 k-points, bands at 2 k-points): 8.5 min on 32 vCPUs (Intel Xeon).", "Together these used 4.7 vCPU-hours."]}}